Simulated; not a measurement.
{"subject": "Diffusion of Ca along the Σ5 (310)[001] symmetric tilt boundary of Rh (fcc)", "series": ["Solutes and the host's own atoms diffusing along the Σ5 (310)[001] symmetric tilt boundary of Rh (fcc), in which the moving element changes", "Diffusion of Ca along grain boundaries of Rh (fcc), in which the boundary changes", "Diffusion of Ca along the Σ5 (310)[001] symmetric tilt boundary of metals, in which the host changes"], "method": "Plane-wave PAW r²SCAN, at a cutoff of 450 eV, with no spin–orbit coupling, zero-point energy, tunnelling or entropy. The periodic cell has 152 sites and one defect, 9.7 Å from its images. Its size is fixed, as are the atoms at its second boundary, 11.8 Å away. The perfect crystal's cell has 108 sites, and meshes that are about as dense. A learned potential proposed the defect's forms and the hops between them, some of several atoms at once, within about 4.5 Å of the boundary. An optimiser of ours then relaxed on r²SCAN's forces the forms that might be lowest, and the forms and saddles of the lowest routes, aiming at 0.03 eV/Å, on 4 k-points and with a Gaussian smearing of 0.25 eV. Those runs had no spin. It passed by those of the host's hops that the potential, corrected by the case's DFT results, put about 0.3 eV or more under their route's top. Hops in which atoms pass from site to site in a ring round the cell were left out. Each relaxed hop was traced from end to end, in steps that move no atom by more than about 1 Å, so a short one may have no points but its ends and its top. No frequencies were calculated. Each energy is a single point on 28 k-points, with a search for lower electronic states, extrapolated from a smearing of 0.15 eV. There the program solves a few k-points and interpolates to the rest, and the search's trials take a coarser mesh. The other methods are such single points on r²SCAN's deciding structures, on 28 k-points, scaled to their own volume of Rh: PBEsol (360 eV, lengths × 0.9943) and RPBE (360 eV, lengths × 1.0142). Lengths, charges and moments are r²SCAN's. A route is a chain of hops that carries Ca on without end, at least partly along the named direction, and its migration barrier is its highest point over that defect's lowest form. A guest and its vacancy or extra atom travel together, within about half the cell's width, so routes on which they part are left out. Each activation energy counts from the lowest state in its own cell, so where the boundary binds the mover it can have a higher one than the crystal and still carry more. An activation energy adds the cost of forming that defect from the lowest state of Ca in the same cell, with the host's atoms taken from or given to the perfect crystal.", "known_errors": "In random cases without a gap, a second search, twice as hard and on another potential, changed the easiest direction's value by 0.03 eV on average (2% of the mean value), and by over 0.1 eV in 4 of 32, and the other direction's by 0.02 eV on average (1% of the mean value), and by over 0.1 eV in 3 of 32. In tests, mostly of metals' grain boundaries, a new search in a cell of about twice the area changed the easiest direction's value by 0.15 eV on average (8% of the mean value), and by over 0.1 eV in 7 of 12, and the other direction's by 0.13 eV on average (6% of the mean value), and by over 0.1 eV in 3 of 11. One ordered boundary or interface at 0 K isn't a real one, which is more disordered and has many routes.", "lab_check": "This sort missed its lab check, of activation energies in metals. Differences between guests in one metal were off by 0.41 eV, or 148% of their measured size. Differences between metals' self-diffusion were off by 0.50 eV, or 54% of their measured size. Most guests' measurements are of the triple product, which includes segregation, and were compared with the route's top over the guest in the perfect crystal. The median of three of our higher-energy boundaries stood for a polycrystal. Each was taken in its easiest direction, though a real polycrystal needs the harder ones too.", "clean_boundary": {"method": "r²SCAN", "crystal": "fcc", "sigma": 5, "disorientation_deg": 36.87, "energy_J_m2": 1.458, "excess_volume_A": 0.35, "work_of_separation_J_m2": 4.14, "roomiest_hole_radius_A": 2.08, "roomiest_hole_radius_in_the_bulk_A": 1.9, "repeat_in_coincidence_cells": 1, "found_by": "A search of 3,467 trials on interatomic potentials, ranked by the learned PET-MAD, varied the grains' slide, the boundary's number of atoms and its repeat, at the crystal's composition. r²SCAN relaxed the lowest candidates, and this is the lowest of those that ended soundly, or the simplest that ties with it."}, "in_the_perfect_crystal": [{"defect": "Ca on a site", "searched": {"PET-MAD": {"starts": 5, "forms": 1}, "r²SCAN": {"forms": 1}}, "forms": [{"form": "A", "Ca": {"neighbours_A": {"Rh": [2.75, 2.75, 2.75, 2.75, 2.75, 2.75, 2.75, 2.75, 2.75, 2.75, 2.75, 2.75]}, "next_atom_beyond_those_A": 3.78, "Voronoi_volume_A3": 14.8, "from_the_nearest_Rh_site_A": 0.0, "Bader_charge_e": 1.2}, "over_the_lowest_form_eV": {"r²SCAN": 0.0}}], "lowest_form_over_the_lowest_state_of_Ca_here_eV": {"r²SCAN": 0.0, "PBEsol": 0.0, "RPBE": 0.0}}, {"defect": "Ca in place of Rh, with one Rh vacancy", "searched": {"PET-MAD": {"starts": 20, "forms": 5, "paths": 8}, "r²SCAN": {"forms": 2, "paths": 2}}, "forms": [{"form": "A", "Ca": {"neighbours_A": {"Rh": [2.66, 2.66, 2.66, 2.66, 2.77, 2.77, 2.9, 2.9, 2.9, 2.9, 3.04]}, "next_atom_beyond_those_A": 3.49, "Voronoi_volume_A3": 16.9, "from_the_nearest_Rh_site_A": 0.37, "Bader_charge_e": 1.24}, "emptiest_Rh_site_before_it_was_emptied": {"neighbours_A": {"Rh": [2.69, 2.69, 2.69, 2.69, 2.69, 2.69, 2.69, 2.69, 2.69, 2.69, 2.69, 2.69]}, "next_atom_beyond_those_A": 3.8, "Voronoi_volume_A3": 13.7}, "nearest_atom_to_that_site_now_A": 2.32, "Ca_to_that_A": 2.32, "over_the_lowest_form_eV": {"r²SCAN": 0.0}}, {"form": "B", "Ca": {"neighbours_A": {"Rh": [2.75, 2.75, 2.75, 2.75, 2.75, 2.76, 2.76, 2.76, 2.76, 2.77, 2.77, 2.77]}, "next_atom_beyond_those_A": 3.77, "Voronoi_volume_A3": 14.8, "from_the_nearest_Rh_site_A": 0.02, "Bader_charge_e": 1.2}, "emptiest_Rh_site_before_it_was_emptied": {"neighbours_A": {"Rh": [2.69, 2.69, 2.69, 2.69, 2.69, 2.69, 2.69, 2.69, 2.69, 2.69, 2.69, 2.69]}, "next_atom_beyond_those_A": 3.8, "Voronoi_volume_A3": 13.7}, "nearest_atom_to_that_site_now_A": 2.59, "Ca_to_that_A": 4.64, "over_the_lowest_form_eV": {"r²SCAN": 0.44}}], "lowest_form_over_the_lowest_state_of_Ca_here_eV": {"r²SCAN": 1.36, "PBEsol": 1.56, "RPBE": 1.23}, "main_hops": [{"hop": 1, "between_forms": ["A", "A"], "atoms_that_move_A": [["Ca", 1.96]], "Ca_at_the_top": {"neighbours_A": {"Rh": [2.54, 2.54, 2.54, 2.54]}, "next_atom_beyond_those_A": 3.0, "Voronoi_volume_A3": 18.2, "Bader_charge_e": 1.24}, "top_over_its_two_ends_eV": {"r²SCAN": [0.33, 0.33]}, "top_over_the_lowest_form_eV": {"r²SCAN": 0.33}}, {"hop": 2, "between_forms": ["A", "B"], "atoms_that_move_A": [["Rh", 2.55]], "Rh_at_the_top": {"neighbours_A": {"Rh": [2.45, 2.46, 2.48, 2.48]}, "next_atom_beyond_those_A": 2.88, "Voronoi_volume_A3": 17.2, "Bader_charge_e": 0.0}, "top_over_its_two_ends_eV": {"r²SCAN": [1.8, 1.36]}, "top_over_the_lowest_form_eV": {"r²SCAN": 1.8}}], "lowest_route_in_any_direction": {"hops_in_a_repeat": 7, "repeat_A": 2.69, "highest_hop": 2, "migration_barrier_eV": {"r²SCAN": 1.8, "PBEsol": 1.95, "RPBE": 1.67}}}, {"defect": "Ca as an interstitial, or on a site beside an interstitial Rh atom", "not_calculated": "The learned potential put this defect's forms, and any routes that it found, over 1 eV above another's."}], "at_the_boundary": [{"defect": "Ca on a site", "searched": {"PET-MAD": {"starts": 23, "forms": 7}, "r²SCAN": {"forms": 1}}, "forms": [{"form": "A", "Ca": {"height_A": 0.64, "neighbours_A": {"Rh": [2.76, 2.76, 2.81, 2.81, 2.94, 2.94, 2.95, 2.99, 2.99, 3.01, 3.09, 3.19, 3.2, 3.26]}, "next_atom_beyond_those_A": 3.6, "Voronoi_volume_A3": 17.8, "from_the_nearest_Rh_site_A": 0.37, "Bader_charge_e": 1.3}, "over_the_lowest_form_eV": {"r²SCAN": 0.0}}], "lowest_form_over_the_lowest_state_of_Ca_here_eV": {"r²SCAN": 0.0, "PBEsol": 0.0, "RPBE": 0.0}}, {"defect": "Ca in place of Rh, with one Rh vacancy", "searched": {"PET-MAD": {"starts": 167, "forms": 130, "paths": 441}, "r²SCAN": {"forms": 6, "paths": 3, "further_tops_looked_at": 14}}, "forms": [{"form": "A", "Ca": {"height_A": 0.62, "neighbours_A": {"Rh": [2.75, 2.8, 2.81, 3.01, 3.06, 3.09, 3.17, 3.3, 3.33, 3.41, 3.41, 3.44]}, "next_atom_beyond_those_A": 3.48, "Voronoi_volume_A3": 21.0, "from_the_nearest_Rh_site_A": 1.2, "Bader_charge_e": 1.37}, "emptiest_Rh_site_before_it_was_emptied": {"height_A": 0.58, "neighbours_A": {"Rh": [2.45, 2.59, 2.59, 2.6, 2.61, 2.7, 2.7, 2.72, 2.72]}, "next_atom_beyond_those_A": 3.22, "Voronoi_volume_A3": 14.4}, "nearest_atom_to_that_site_now_A": 1.26, "Ca_to_that_A": 1.26, "host_atoms_well_off_their_sites": 1, "over_the_lowest_form_eV": {"r²SCAN": 0.0}}, {"form": "B", "Ca": {"height_A": 0.7, "neighbours_A": {"Rh": [2.76, 2.86, 2.86, 3.02, 3.1, 3.1, 3.2, 3.21, 3.33, 3.34, 3.4, 3.51, 3.51]}, "next_atom_beyond_those_A": 3.54, "Voronoi_volume_A3": 21.4, "from_the_nearest_Rh_site_A": 1.13, "Bader_charge_e": 1.38}, "emptiest_Rh_site_before_it_was_emptied": {"height_A": 0.58, "neighbours_A": {"Rh": [2.45, 2.59, 2.59, 2.6, 2.61, 2.7, 2.7, 2.72, 2.72]}, "next_atom_beyond_those_A": 3.22, "Voronoi_volume_A3": 14.4}, "nearest_atom_to_that_site_now_A": 1.32, "Ca_to_that_A": 1.32, "host_atoms_well_off_their_sites": 2, "over_the_lowest_form_eV": {"r²SCAN": 0.03}}, {"form": "C", "Ca": {"height_A": 0.62, "neighbours_A": {"Rh": [2.74, 2.8, 2.82, 2.9, 2.9, 2.95, 3.0, 3.03, 3.07, 3.12, 3.14, 3.17, 3.23]}, "next_atom_beyond_those_A": 3.57, "Voronoi_volume_A3": 19.0, "from_the_nearest_Rh_site_A": 0.5, "Bader_charge_e": 1.32}, "emptiest_Rh_site_before_it_was_emptied": {"height_A": 0.58, "neighbours_A": {"Rh": [2.45, 2.59, 2.59, 2.6, 2.61, 2.7, 2.7, 2.72, 2.72]}, "next_atom_beyond_those_A": 3.22, "Voronoi_volume_A3": 14.4}, "nearest_atom_to_that_site_now_A": 2.36, "Ca_to_that_A": 2.36, "over_the_lowest_form_eV": {"r²SCAN": 0.49}}, {"form": "D", "Ca": {"height_A": 0.49, "neighbours_A": {"Rh": [2.49, 2.73, 2.74, 2.77, 2.78, 2.82, 2.83, 2.86, 2.87, 3.17, 3.18]}, "next_atom_beyond_those_A": 3.71, "Voronoi_volume_A3": 16.5, "from_the_nearest_Rh_site_A": 0.1, "Bader_charge_e": 1.21}, "emptiest_Rh_site_before_it_was_emptied": {"height_A": 1.77, "neighbours_A": {"Rh": [2.45, 2.6, 2.63, 2.63, 2.64, 2.64, 2.67, 2.67, 2.72, 2.72]}, "next_atom_beyond_those_A": 3.56, "Voronoi_volume_A3": 14.3}, "nearest_atom_to_that_site_now_A": 2.2, "Ca_to_that_A": 3.88, "over_the_lowest_form_eV": {"r²SCAN": 2.19}}, {"form": "E", "Ca": {"height_A": 0.48, "neighbours_A": {"Rh": [2.5, 2.72, 2.75, 2.76, 2.77, 2.8, 2.83, 2.84, 2.88, 3.09, 3.24]}, "next_atom_beyond_those_A": 3.7, "Voronoi_volume_A3": 16.5, "from_the_nearest_Rh_site_A": 0.12, "Bader_charge_e": 1.21}, "emptiest_Rh_site_before_it_was_emptied": {"height_A": 0.58, "neighbours_A": {"Rh": [2.45, 2.59, 2.59, 2.6, 2.61, 2.7, 2.7, 2.72, 2.72]}, "next_atom_beyond_those_A": 3.22, "Voronoi_volume_A3": 14.4}, "nearest_atom_to_that_site_now_A": 2.29, "Ca_to_that_A": 3.85, "over_the_lowest_form_eV": {"r²SCAN": 2.34}}], "lowest_form_over_the_lowest_state_of_Ca_here_eV": {"r²SCAN": 0.64, "PBEsol": 0.68, "RPBE": 0.49}, "main_hops": [{"hop": 1, "between_forms": ["C", "D"], "atoms_that_move_A": [["Rh", 2.64], ["Ca", 2.35]], "Ca_at_the_top": {"height_A": 0.5, "neighbours_A": {"Rh": [2.51, 2.62, 2.67, 2.71, 2.96, 2.98, 3.01, 3.04, 3.07, 3.19]}, "next_atom_beyond_those_A": 3.33, "Voronoi_volume_A3": 18.0, "Bader_charge_e": 1.24}, "top_over_its_two_ends_eV": {"r²SCAN": [1.93, 0.23]}, "top_over_the_lowest_form_eV": {"r²SCAN": 2.42}}, {"hop": 2, "between_forms": ["one that isn't listed", "E"], "atoms_that_move_A": [["Rh", 2.9], ["Ca", 2.22]], "Ca_at_the_top": {"height_A": 0.37, "neighbours_A": {"Rh": [2.47, 2.74, 2.74, 2.8, 2.84, 2.86, 2.88, 2.88, 2.96, 3.07, 3.21]}, "next_atom_beyond_those_A": 3.58, "Voronoi_volume_A3": 17.0, "Bader_charge_e": 1.22}, "top_over_the_lowest_form_eV": {"r²SCAN": 2.65}}, {"hop": 3, "between_forms": ["C", "E"], "atoms_that_move_A": [["Rh", 2.97], ["Ca", 2.36]], "Ca_at_the_top": {"height_A": 0.55, "neighbours_A": {"Rh": [2.52, 2.69, 2.72, 2.79, 2.8, 2.84, 2.88, 2.91, 2.92, 3.03]}, "next_atom_beyond_those_A": 3.37, "Voronoi_volume_A3": 16.9, "Bader_charge_e": 1.22}, "top_over_its_two_ends_eV": {"r²SCAN": [2.17, 0.31]}, "top_over_the_lowest_form_eV": {"r²SCAN": 2.65}}], "lowest_route_along_[001]": {"hops_in_a_repeat": 4, "repeat_A": {"[001]": 3.8, "[1-30]": 0.0}, "highest_hop": 1, "migration_barrier_eV": {"r²SCAN": 2.42, "PBEsol": 2.54, "RPBE": 2.3}}, "lowest_route_along_[1-30]": {"hops_in_a_repeat": 8, "repeat_A": {"[001]": 0.0, "[1-30]": 6.01}, "highest_hop": 3, "migration_barrier_eV": {"r²SCAN": 2.65, "PBEsol": 2.79, "RPBE": 2.52}}}, {"defect": "Ca as an interstitial, or on a site beside an interstitial Rh atom", "searched": {"PET-MAD": {"starts": 136, "forms": 50, "paths": 489}, "r²SCAN": {"forms": 10, "paths": 7, "further_tops_looked_at": 8}}, "forms": [{"form": "A", "Ca": {"height_A": 0.62, "neighbours_A": {"Rh": [2.76, 2.79, 2.81, 2.91, 2.92, 2.94, 2.95, 3.01, 3.03, 3.04, 3.13, 3.17, 3.18, 3.29]}, "next_atom_beyond_those_A": 3.59, "Voronoi_volume_A3": 18.1, "from_the_nearest_Rh_site_A": 0.41, "Bader_charge_e": 1.31}, "Rh_atom_farthest_off_a_site": {"height_A": 1.25, "neighbours_A": {"Rh": [2.46, 2.48, 2.49, 2.5, 2.63, 2.66, 2.66, 2.82, 2.85]}, "next_atom_beyond_those_A": 3.12, "Voronoi_volume_A3": 14.4, "from_the_nearest_Rh_site_A": 1.47}, "Ca_to_that_A": 4.45, "host_atoms_well_off_their_sites": 4, "over_the_lowest_form_eV": {"r²SCAN": 0.0}}, {"form": "B", "Ca": {"height_A": 0.62, "neighbours_A": {"Rh": [2.79, 2.79, 2.87, 2.87, 2.89, 2.95, 2.95, 3.04, 3.07, 3.07, 3.12, 3.12, 3.12, 3.27]}, "next_atom_beyond_those_A": 3.64, "Voronoi_volume_A3": 18.3, "from_the_nearest_Rh_site_A": 0.4, "Bader_charge_e": 1.32}, "Rh_atom_farthest_off_a_site": {"height_A": 1.0, "neighbours_A": {"Rh": [2.46, 2.49, 2.58, 2.58, 2.59, 2.59, 2.59, 2.61, 2.72, 2.72]}, "next_atom_beyond_those_A": 3.51, "Voronoi_volume_A3": 13.4, "from_the_nearest_Rh_site_A": 1.72}, "Ca_to_that_A": 4.16, "host_atoms_well_off_their_sites": 4, "over_the_lowest_form_eV": {"r²SCAN": 0.07}}, {"form": "C", "Ca": {"height_A": 1.5, "neighbours_A": {"Rh": [2.5, 2.51, 2.7, 2.75, 2.75, 2.83, 2.84, 2.99]}, "next_atom_beyond_those_A": 3.17, "Voronoi_volume_A3": 16.9, "from_the_nearest_Rh_site_A": 1.01, "Bader_charge_e": 1.21}, "Rh_atom_farthest_off_a_site": {"height_A": 0.98, "neighbours_A": {"Rh": [2.46, 2.5, 2.54, 2.59, 2.59, 2.59, 2.6, 2.74, 2.8], "Ca": [2.84]}, "next_atom_beyond_those_A": 3.54, "Voronoi_volume_A3": 13.9, "from_the_nearest_Rh_site_A": 1.73}, "Ca_to_that_A": 2.84, "host_atoms_well_off_their_sites": 4, "over_the_lowest_form_eV": {"r²SCAN": 1.41}}, {"form": "D", "Ca": {"height_A": 0.5, "neighbours_A": {"Rh": [2.77, 2.8, 2.85, 2.88, 2.94, 2.94, 2.96, 3.02, 3.03, 3.07, 3.08, 3.09, 3.13]}, "next_atom_beyond_those_A": 3.59, "Voronoi_volume_A3": 18.4, "from_the_nearest_Rh_site_A": 0.77, "Bader_charge_e": 1.31}, "Rh_atom_farthest_off_a_site": {"height_A": 0.98, "neighbours_A": {"Rh": [2.43, 2.49, 2.49, 2.51, 2.51, 2.58, 2.59, 2.62, 2.76]}, "next_atom_beyond_those_A": 3.37, "Voronoi_volume_A3": 13.5, "from_the_nearest_Rh_site_A": 1.65}, "Ca_to_that_A": 4.43, "host_atoms_well_off_their_sites": 6, "over_the_lowest_form_eV": {"r²SCAN": 1.42}}, {"form": "E", "Ca": {"height_A": 0.52, "neighbours_A": {"Rh": [2.57, 2.61, 2.68, 2.71, 2.72, 2.76, 2.83, 2.89, 2.99, 3.11]}, "next_atom_beyond_those_A": 3.27, "Voronoi_volume_A3": 16.2, "from_the_nearest_Rh_site_A": 0.34, "Bader_charge_e": 1.21}, "Rh_atom_farthest_off_a_site": {"height_A": 1.15, "neighbours_A": {"Rh": [2.46, 2.52, 2.53, 2.53, 2.59, 2.67, 2.73, 2.79, 2.9, 3.0]}, "next_atom_beyond_those_A": 3.27, "Voronoi_volume_A3": 14.5, "from_the_nearest_Rh_site_A": 1.56}, "Ca_to_that_A": 3.27, "host_atoms_well_off_their_sites": 4, "over_the_lowest_form_eV": {"r²SCAN": 1.65}}, {"form": "F", "Ca": {"height_A": 0.88, "neighbours_A": {"Rh": [2.51, 2.73, 2.76, 2.8, 2.81, 2.91, 2.98, 3.06, 3.1, 3.25]}, "next_atom_beyond_those_A": 3.39, "Voronoi_volume_A3": 18.2, "from_the_nearest_Rh_site_A": 1.08, "Bader_charge_e": 1.28}, "Rh_atom_farthest_off_a_site": {"height_A": 0.05, "neighbours_A": {"Rh": [2.39, 2.53, 2.53, 2.55, 2.7, 2.71, 2.73, 2.74, 2.95], "Ca": [2.91]}, "next_atom_beyond_those_A": 3.31, "Voronoi_volume_A3": 14.5, "from_the_nearest_Rh_site_A": 1.46}, "Ca_to_that_A": 2.91, "host_atoms_well_off_their_sites": 4, "over_the_lowest_form_eV": {"r²SCAN": 2.08}}], "lowest_form_over_the_lowest_state_of_Ca_here_eV": {"r²SCAN": 0.88, "PBEsol": 0.94, "RPBE": 0.79}, "main_hops": [{"hop": 1, "between_forms": ["D", "E"], "atoms_that_move_A": [["Ca", 2.0], ["Rh", 1.99], ["Rh", 1.9], ["Rh", 1.01]], "Ca_at_the_top": {"height_A": 0.55, "neighbours_A": {"Rh": [2.56, 2.59, 2.74, 2.76, 2.82, 2.88, 2.96, 3.03, 3.11, 3.13]}, "next_atom_beyond_those_A": 3.37, "Voronoi_volume_A3": 17.6, "Bader_charge_e": 1.25}, "top_over_its_two_ends_eV": {"r²SCAN": [0.62, 0.39]}, "top_over_the_lowest_form_eV": {"r²SCAN": 2.04}}, {"hop": 2, "between_forms": ["B", "one that isn't listed"], "atoms_that_move_A": [["Rh", 2.46], ["Rh", 2.43], ["Ca", 1.91], ["Rh", 1.76], ["Rh", 0.99], ["Rh", 0.84], ["Rh", 0.83]], "Ca_at_the_top": {"height_A": 1.06, "neighbours_A": {"Rh": [2.6, 2.69, 2.7, 2.73, 2.79, 2.88, 3.05, 3.09, 3.12, 3.22, 3.25, 3.28]}, "next_atom_beyond_those_A": 3.46, "Voronoi_volume_A3": 17.7, "Bader_charge_e": 1.27}, "top_over_the_lowest_form_eV": {"r²SCAN": 2.24}}, {"hop": 3, "between_forms": ["C", "F"], "atoms_that_move_A": [["Rh", 2.05], ["Ca", 1.92], ["Rh", 1.29], ["Rh", 1.1], ["Rh", 0.96]], "Ca_at_the_top": {"height_A": 1.22, "neighbours_A": {"Rh": [2.53, 2.57, 2.78, 2.82, 2.9, 3.0, 3.0, 3.11, 3.12, 3.18, 3.19]}, "next_atom_beyond_those_A": 3.23, "Voronoi_volume_A3": 17.7, "Bader_charge_e": 1.27}, "top_over_its_two_ends_eV": {"r²SCAN": [0.85, 0.18]}, "top_over_the_lowest_form_eV": {"r²SCAN": 2.26}}, {"hop": 4, "between_forms": ["F", "E"], "atoms_that_move_A": [["Rh", 1.8], ["Rh", 1.39], ["Rh", 1.25], ["Rh", 1.25], ["Ca", 0.98]], "Ca_at_the_top": {"height_A": 0.76, "neighbours_A": {"Rh": [2.53, 2.71, 2.78, 2.8, 2.81, 2.84, 2.84, 2.89, 2.95, 3.16, 3.23]}, "next_atom_beyond_those_A": 3.4, "Voronoi_volume_A3": 17.5, "Bader_charge_e": 1.25}, "top_over_its_two_ends_eV": {"r²SCAN": [0.23, 0.67]}, "top_over_the_lowest_form_eV": {"r²SCAN": 2.31}}], "lowest_route_along_[001]": {"highest_hop": 1, "migration_barrier_eV": {"r²SCAN": 2.04, "PBEsol": 2.08, "RPBE": 1.87}}, "lowest_route_along_[1-30]": {"highest_hop": 4, "migration_barrier_eV": {"r²SCAN": 2.31, "PBEsol": 2.45, "RPBE": 2.16}}}], "result": {"in the perfect crystal": {"carried_in_r²SCAN_by": "Ca in place of Rh, with one Rh vacancy", "activation_energy_eV": {"r²SCAN": 3.16, "PBEsol": 3.51, "RPBE": 2.91}}, "along [001]": {"carried_in_r²SCAN_by": "Ca as an interstitial, or on a site beside an interstitial Rh atom", "activation_energy_eV": {"r²SCAN": 2.91, "PBEsol": 3.02, "RPBE": 2.65}}, "along [1-30]": {"carried_in_r²SCAN_by": "Ca as an interstitial, or on a site beside an interstitial Rh atom", "activation_energy_eV": {"r²SCAN": 3.19, "PBEsol": 3.39, "RPBE": 2.95}}, "segregation_energy_eV_negative_if_bound": {"r²SCAN": -1.76, "PBEsol": -1.81, "RPBE": -1.69}, "easiest_top_over_the_lowest_state_in_the_perfect_crystal_eV": {"r²SCAN": 1.16, "PBEsol": 1.21, "RPBE": 0.96}, "easiest_direction_less_the_perfect_crystal_eV": {"r²SCAN": -0.25, "PBEsol": -0.49, "RPBE": -0.25}, "agreement": "The methods agree on the sign. In r²SCAN, PBEsol and RPBE the activation energy is lower along the boundary. They span 0.24 eV, or 49% of the largest.", "with_the_segregation_energy_counted": {"about": "That difference plus the segregation energy is the change in the activation energy of the flux of Ca, while it's dilute and in equilibrium with the perfect crystal. A strongly bound one soon fills its sites, and then gains less.", "easiest_direction_less_the_perfect_crystal_eV": {"r²SCAN": -2.01, "PBEsol": -2.29, "RPBE": -1.95}, "agreement": "The methods agree on the sign. In r²SCAN, PBEsol and RPBE that flux has a lower activation energy along the boundary. They span 0.34 eV, or 15% of the largest."}, "log10_rates": {"about": "The common logarithm of (kT/h) exp(−E/kT), per second, with that activation energy as E. The prefactor is assumed, and entropies and correlation are left out, so it may be off by a few powers of ten.", "at_100_C": {"easiest direction": {"r²SCAN": -26.4, "PBEsol": -27.9, "RPBE": -22.9, "spread": 5.0}, "perfect crystal": {"r²SCAN": -29.8, "PBEsol": -34.5, "RPBE": -26.4, "spread": 8.1}}, "at_400_C": {"easiest direction": {"r²SCAN": -8.6, "PBEsol": -9.5, "RPBE": -6.7, "spread": 2.8}, "perfect crystal": {"r²SCAN": -10.5, "PBEsol": -13.1, "RPBE": -8.6, "spread": 4.5}}}}, "structures": {"of": "Ca as an interstitial, or on a site beside an interstitial Rh atom, at the boundary, relaxed in r²SCAN", "cell_A": [[7.6012, 6.0093, 0.0], [-7.6012, 6.0093, 0.0], [0.0, 0.0, 23.541]], "boundary_at_z_A": 11.77, "symbols": "Rh Rh Rh Rh Rh Rh Rh Rh Rh Rh Rh Rh Rh Rh Rh Rh Rh Rh Rh Rh Rh Rh Rh Rh Rh Rh Rh Rh Rh Rh Rh Rh Rh Rh Rh Rh Rh Rh Rh Rh Rh Rh Rh Rh Rh Rh Rh Rh Rh Rh Rh Rh Rh Rh Rh Rh Rh Rh Rh Rh Rh Rh Rh Rh Rh Rh Rh Rh Rh Rh Rh Rh Rh Rh Rh Rh Rh Rh Rh Rh Rh Rh Rh Rh Rh Rh Rh Rh Rh Rh Rh Rh Rh Rh Rh Rh Rh Rh Rh Rh Rh Rh Rh Rh Rh Rh Rh Rh Rh Rh Rh Rh Rh Rh Rh Rh Rh Rh Rh Rh Rh Rh Rh Rh Rh Rh Rh Rh Rh Rh Rh Rh Rh Rh Rh Rh Rh Rh Rh Rh Rh Rh Rh Rh Rh Rh Rh Rh Rh Rh Rh Rh Ca", "lowest_form_A": [[-1.9, 8.8, 0.58], [-3.8, 6.89, 0.99], [-1.9, 11.11, 1.77], [-1.9, 8.11, 21.77], [-3.8, 9.9, 22.55], [-1.9, 11.8, 22.96], [1.9, 2.79, 0.58], [0.0, 0.88, 0.99], [1.9, 5.11, 1.77], [1.9, 2.1, 21.77], [0.0, 3.89, 22.55], [1.9, 5.79, 22.96], [1.9, 8.8, 0.58], [0.0, 6.89, 0.99], [1.9, 11.11, 1.77], [1.9, 8.11, 21.77], [0.0, 9.9, 22.55], [1.9, 11.8, 22.96], [5.7, 8.8, 0.58], [3.8, 6.89, 0.99], [5.7, 11.11, 1.77], [5.7, 8.11, 21.77], [3.8, 9.9, 22.55], [5.7, 11.8, 22.96], [-3.8, 9.3, 2.24], [-1.9, 7.5, 2.84], [-3.8, 11.69, 3.46], [-1.9, 9.87, 4.08], [-3.8, 8.09, 4.64], [-1.89, 6.29, 5.24], [-3.78, 10.48, 5.85], [-1.89, 8.67, 6.46], [-3.81, 6.86, 7.01], [-1.9, 11.11, 7.66], [-3.79, 9.22, 8.21], [-1.89, 7.38, 8.85], [-3.8, 11.68, 9.44], [-1.97, 9.78, 9.91], [-3.74, 7.98, 10.78], [-1.96, 5.76, 11.11], [-2.05, 9.38, 12.37], [-3.84, 11.17, 12.93], [-1.92, 6.95, 13.44], [-3.82, 8.73, 14.1], [-1.91, 10.55, 14.7], [-3.8, 6.35, 15.31], [-1.9, 8.14, 15.87], [-3.8, 9.95, 16.49], [-1.91, 11.75, 17.08], [-3.8, 7.54, 17.69], [-1.9, 9.34, 18.29], [-3.81, 11.13, 18.88], [-1.9, 6.92, 19.46], [-3.8, 8.72, 20.08], [-1.9, 10.52, 20.7], [-3.8, 6.32, 21.3], [0.0, 3.29, 2.25], [1.9, 1.49, 2.83], [0.01, 5.68, 3.46], [1.91, 3.87, 4.08], [-0.01, 2.07, 4.66], [1.9, 0.28, 5.22], [0.01, 4.48, 5.83], [1.92, 2.64, 6.45], [-0.02, 0.86, 7.08], [1.93, 5.06, 7.59], [0.03, 3.22, 8.14], [1.87, 1.39, 8.89], [0.05, 5.68, 9.32], [1.98, 3.74, 9.9], [0.04, 1.5, 11.76], [2.02, 0.02, 11.19], [1.94, 3.28, 12.35], [-0.01, 5.14, 12.84], [1.91, 0.94, 13.54], [0.04, 2.75, 14.14], [1.89, 4.55, 14.69], [-0.0, 0.34, 15.3], [1.91, 2.14, 15.93], [-0.0, 3.94, 16.52], [1.88, 5.73, 17.07], [-0.0, 1.52, 17.69], [1.9, 3.33, 18.31], [-0.01, 5.13, 18.9], [1.9, 0.9, 19.46], [-0.0, 2.71, 20.08], [1.9, 4.52, 20.7], [-0.0, 0.3, 21.28], [0.0, 9.3, 2.24], [1.9, 7.5, 2.83], [-0.0, 11.69, 3.47], [1.9, 9.88, 4.08], [0.01, 8.08, 4.64], [1.91, 6.29, 5.23], [-0.02, 10.49, 5.84], [1.88, 8.66, 6.46], [0.01, 6.88, 7.04], [1.86, 11.08, 7.58], [-0.01, 9.25, 8.26], [1.88, 9.82, 9.88], [-0.0, 11.64, 9.48], [4.37, 9.53, 10.5], [1.94, 7.41, 8.9], [1.88, 5.88, 11.19], [1.99, 9.44, 12.37], [-0.02, 11.12, 12.85], [1.86, 6.97, 13.51], [-0.02, 8.77, 14.06], [1.88, 10.56, 14.72], [-0.01, 6.36, 15.26], [1.86, 8.15, 15.91], [-0.01, 9.95, 16.5], [1.9, 11.74, 17.09], [-0.02, 7.53, 17.68], [1.89, 9.34, 18.3], [-0.01, 11.13, 18.88], [1.89, 6.91, 19.45], [-0.0, 8.72, 20.08], [1.9, 10.52, 20.7], [0.0, 6.32, 21.3], [3.8, 9.3, 2.25], [5.7, 7.5, 2.84], [3.8, 11.7, 3.46], [5.7, 9.88, 4.09], [3.8, 8.08, 4.66], [5.7, 6.28, 5.24], [3.8, 10.49, 5.83], [5.7, 8.66, 6.47], [3.82, 6.87, 7.06], [5.71, 11.05, 7.61], [3.78, 9.26, 8.12], [5.7, 7.58, 9.05], [3.78, 11.72, 9.33], [7.04, 9.59, 10.52], [3.72, 7.5, 11.75], [5.68, 5.94, 11.2], [5.69, 9.31, 12.56], [3.82, 11.21, 12.91], [5.69, 6.92, 13.57], [3.76, 8.77, 14.15], [5.7, 10.58, 14.74], [3.79, 6.36, 15.31], [5.7, 8.16, 15.92], [3.79, 9.95, 16.52], [5.7, 11.74, 17.1], [3.78, 7.54, 17.69], [5.7, 9.34, 18.31], [3.8, 11.14, 18.9], [5.69, 6.91, 19.45], [3.8, 8.72, 20.08], [5.7, 10.53, 20.71], [3.8, 6.31, 21.29], [-0.03, 7.95, 11.15]], "top_of_the_easiest_route_A": [[-1.9, 8.8, 0.58], [-3.8, 6.89, 0.99], [-1.9, 11.11, 1.77], [-1.9, 8.11, 21.77], [-3.8, 9.9, 22.55], [-1.9, 11.8, 22.96], [1.9, 2.79, 0.58], [0.0, 0.88, 0.99], [1.9, 5.11, 1.77], [1.9, 2.1, 21.77], [0.0, 3.89, 22.55], [1.9, 5.79, 22.96], [1.9, 8.8, 0.58], [0.0, 6.89, 0.99], [1.9, 11.11, 1.77], [1.9, 8.11, 21.77], [0.0, 9.9, 22.55], [1.9, 11.8, 22.96], [5.7, 8.8, 0.58], [3.8, 6.89, 0.99], [5.7, 11.11, 1.77], [5.7, 8.11, 21.77], [3.8, 9.9, 22.55], [5.7, 11.8, 22.96], [-3.8, 9.32, 2.24], [-1.9, 7.51, 2.85], [-3.82, 11.72, 3.46], [-1.91, 9.9, 4.09], [-3.81, 8.13, 4.66], [-1.9, 6.33, 5.26], [-3.81, 10.54, 5.84], [-1.9, 8.72, 6.49], [-3.78, 6.93, 7.06], [-1.97, 11.14, 7.6], [-3.81, 9.29, 8.14], [-1.86, 7.61, 9.19], [-3.79, 11.89, 9.41], [-0.44, 9.68, 10.63], [-3.14, 9.69, 10.5], [-1.88, 5.61, 11.14], [-1.89, 9.19, 12.57], [-3.76, 11.05, 12.85], [-1.89, 6.79, 13.53], [-3.82, 8.65, 14.14], [-1.92, 10.47, 14.78], [-3.76, 6.24, 15.34], [-1.88, 8.06, 15.92], [-3.79, 9.88, 16.52], [-1.9, 11.68, 17.11], [-3.79, 7.48, 17.71], [-1.89, 9.28, 18.32], [-3.79, 11.09, 18.9], [-1.89, 6.88, 19.47], [-3.8, 8.69, 20.08], [-1.9, 10.5, 20.71], [-3.8, 6.3, 21.3], [-0.01, 3.32, 2.22], [1.9, 1.51, 2.82], [-0.0, 5.71, 3.45], [1.88, 3.9, 4.07], [-0.01, 2.13, 4.61], [1.9, 0.33, 5.2], [-0.03, 4.55, 5.85], [1.87, 2.74, 6.4], [-0.04, 0.95, 6.96], [1.9, 5.16, 7.62], [-0.03, 3.34, 8.18], [1.86, 1.49, 8.68], [0.03, 5.66, 9.46], [1.92, 3.77, 9.87], [-0.33, 2.88, 10.66], [3.93, 1.42, 11.66], [1.94, 3.22, 12.34], [0.05, 5.0, 12.89], [1.97, 0.84, 13.67], [0.07, 2.63, 14.11], [1.93, 4.46, 14.7], [0.0, 0.27, 15.33], [1.91, 2.08, 15.97], [0.01, 3.87, 16.51], [1.92, 5.66, 17.09], [-0.0, 1.47, 17.71], [1.91, 3.28, 18.31], [0.01, 5.08, 18.89], [1.9, 0.87, 19.46], [0.0, 2.68, 20.09], [1.91, 4.49, 20.71], [0.0, 0.29, 21.3], [-0.0, 9.31, 2.25], [1.9, 7.52, 2.83], [-0.0, 11.72, 3.46], [1.89, 9.91, 4.08], [-0.01, 8.11, 4.66], [1.88, 6.32, 5.23], [-0.02, 10.53, 5.83], [1.87, 8.69, 6.44], [-0.03, 6.93, 7.12], [1.92, 11.14, 7.55], [0.01, 9.31, 8.18], [1.85, 7.49, 8.96], [-0.05, 11.72, 9.18], [1.98, 9.95, 9.91], [-0.06, 7.4, 11.64], [1.93, 5.89, 11.19], [1.86, 9.27, 12.32], [-0.05, 11.01, 13.03], [1.91, 6.86, 13.53], [0.05, 8.63, 14.14], [1.91, 10.46, 14.71], [0.02, 6.26, 15.3], [1.92, 8.06, 15.94], [0.01, 9.88, 16.52], [1.91, 11.67, 17.1], [0.01, 7.47, 17.69], [1.91, 9.29, 18.32], [0.0, 11.09, 18.9], [1.9, 6.87, 19.46], [0.0, 8.68, 20.08], [1.9, 10.5, 20.71], [0.0, 6.29, 21.29], [3.8, 9.32, 2.24], [5.69, 7.51, 2.83], [3.8, 11.73, 3.45], [5.69, 9.92, 4.07], [3.78, 8.12, 4.65], [5.68, 6.34, 5.22], [3.81, 10.55, 5.81], [5.69, 8.74, 6.45], [3.79, 6.93, 7.04], [5.68, 11.16, 7.69], [3.75, 9.32, 8.1], [5.7, 7.6, 8.92], [3.73, 11.85, 9.45], [4.5, 9.52, 10.4], [3.84, 7.47, 11.72], [5.83, 5.89, 11.11], [5.72, 9.23, 12.53], [3.78, 11.02, 12.86], [5.73, 6.85, 13.53], [3.77, 8.68, 14.12], [5.72, 10.47, 14.74], [3.81, 6.28, 15.31], [5.72, 8.07, 15.9], [3.81, 9.87, 16.52], [5.71, 11.67, 17.11], [3.81, 7.48, 17.7], [5.71, 9.29, 18.31], [3.81, 11.09, 18.9], [5.7, 6.88, 19.47], [3.8, 8.69, 20.08], [5.7, 10.51, 20.71], [3.8, 6.3, 21.3], [1.28, 0.56, 11.22]]}, "run_times": ["search for forms and paths on the learned potential PET-MAD, 19 runs (107 to 153 atoms): 2 to 2,665 s each on 8 vCPUs (AMD EPYC, Intel Xeon).", "search for forms and paths on the learned potential PET-MAD, 2 runs (151 to 153 atoms): 2,152 to 4,660 s each on 16 vCPUs (AMD EPYC, Intel Xeon).", "force constants on the learned potential PET-MAD, from which DFT's optimiser starts, 12 runs (151 to 153 atoms): 45 to 271 s each on 8 vCPUs (AMD EPYC, Intel Xeon).", "r²SCAN relaxations of forms, paths and saddles in the DFT code, 16 runs (151 to 153 atoms): 15 to 172 s each on one H100.", "r²SCAN single point, with a search for lower electronic states, in the DFT code, 24 runs (107 to 153 atoms): 35 to 66 s each on one H100.", "PBEsol stresses of the perfect crystal, for its lattice, in the DFT code (1 atoms): 6 s on 16 vCPUs (AMD EPYC).", "PBEsol single point, with a search for lower electronic states, in the DFT code, 10 runs (151 to 153 atoms): 24 to 34 s each on one H100.", "RPBE stresses of the perfect crystal, for its lattice, in the DFT code (1 atoms): 5 s on 16 vCPUs (AMD EPYC).", "RPBE single point, with a search for lower electronic states, in the DFT code, 10 runs (151 to 153 atoms): 26 to 40 s each on one H100.", "r²SCAN single point, with a search for lower electronic states, in the DFT code, 2 runs (108 to 152 atoms): 39 to 40 s each on one H200.", "PBEsol single point, with a search for lower electronic states, in the DFT code (152 atoms): 24 s on one H200.", "RPBE single point, with a search for lower electronic states, in the DFT code (152 atoms): 23 s on one H200.", "r²SCAN relaxations of forms, paths and saddles in the DFT code, 5 runs (107 to 108 atoms): 263 to 655 s each on 8 vCPUs (AMD EPYC 9755).", "PBEsol single point, with a search for lower electronic states, in the DFT code, 4 runs (107 to 108 atoms): 139 to 405 s each on 8 vCPUs (AMD EPYC, AMD EPYC 9755).", "RPBE single point, with a search for lower electronic states, in the DFT code, 4 runs (107 to 108 atoms): 259 to 514 s each on 8 vCPUs (AMD EPYC, AMD EPYC 9755)."]}